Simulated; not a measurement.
{"formula": "GaW4S8", "space_group": "F-43m", "property": "magnetic ground state among collinear orders", "method": {"name": "r²SCAN", "program": "dft", "known_error": "On metals with no moment on V to Ni or in an f shell in our tests, it told rightly whether a magnet has a net moment or is an antiferromagnet in 4 of 7, gave moments to 7 of 18 that have no magnetic order, and made weak magnets' moments several times too large. Its competing phases and elements may have used any of our builds. Put on one zero, their energies agreed within 0.13 meV per atom in nine of ten, but about one magnetic run in fifty ended in another state."}, "notes": ["The moments are spins alone, and a site's is that within a sphere whose radius is about 0.4 of its atom's shortest bond.", "The values with spin–orbit coupling rest on a further run, with no atom moved and the spins started along c. All the others leave it out."], "caution": "Some of these results are doubtful; see the notes after them.", "values": {"magnetic_order": "ferromagnetic", "kind_of_order_is_decided_in_this_method": true, "net_moment_μB_per_formula_unit": 1.0, "magnetisation_T": 0.05, "site_moments_μB": {"W": 0.15}, "spin_polarisation_at_fermi_level_percent": -97, "whole_band_gap_of_the_insulating_spin_eV": 1.44, "with_spin_orbit": {"net_spin_moment_μB_per_formula_unit": 0.23}, "without_it_on_the_same_k_points": {"net_spin_moment_μB_per_formula_unit": 1.0}, "list_of_orders": [{"order": "parallel spins", "energy_meV_per_magnetic_atom": 0}, {"order": "no moments", "energy_meV_per_magnetic_atom": 9.9}]}, "structure": {"cell": {"a": 9.762}, "sites": [["Ga", "4a", 0, 0, 0], ["W", "16e", 0.3981, 0.3981, 0.3981], ["S", "16e", 0.1355, 0.1355, 0.1355], ["S", "16e", 0.6344, 0.6344, 0.6344]], "relaxed_in": "r²SCAN", "starting_structure": "a guess, made by putting other elements into another crystal's structure, and relaxing or resizing it with learned potentials"}, "ground_state": {"method": "r²SCAN", "program": "dft", "energy_above_hull_meV_per_atom": 76}, "notes_on_the_results": {"notes": ["By their coarse meshes of k-points, the list's energies can be several meV off.", "The polarisation is averaged over about 0.1 eV, and is negative since it favours the minority spin.", "DFT often gives a metal weak moments that the real one lacks, so this one's may not be real.", "This is the lowest state found from six collinear starts. The list's distances and energies, per W, are from rougher runs with fewer k-points, on the structure relaxed from parallel spins. With the full k-points, and relaxed only where that promised a gain, the best other state lies 9.5 meV per W higher.", "The ground state's Fermi level lies about 0.1 eV below a gap of about 1.2 eV, with 1 hole between them for every 13 atoms. It is a half-metal, with its gap in the majority spin."]}}